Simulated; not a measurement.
{"film": "amorphous In–Sn oxide (In:Sn = 9:1)", "defect": "an oxygen vacancy", "series": "Oxygen vacancies in amorphous In–Sn oxide (In:Sn = 9:1), from site to site", "method": "Plane-wave PAW DFT in our DFT code, at the one k-point (¼, ¼, ¼) and at the film's own fixed lattice. r²SCAN found the structures, with the middle of a smooth cutoff at 330 eV in the searches and then at 540 eV. HSE06, DD-PBE0 and HISS are single points at those structures, at 510 eV. DD-PBE0 has 1/ε∞ = 0.242 of exact exchange, by the film's calculated ε∞, and HISS is a double range-separated hybrid. An even number of electrons was relaxed without spin, and then tested for a lower magnetic state in r²SCAN, but in the hybrids only at saddles with a narrow gap. \"HSE06, relaxed\" is no single point, but has each structure converged again in HSE06. At each charge DFT relaxed starting structures about the site, and for a full shell that stayed there a learned potential proposed more. The lowest form at the site was taken, which needn't be the lowest in the cell. Where hops were searched, it then settled, step by step, into any lower minimum that it reaches with its electrons kept, either over less than 0.2 eV or, if that minimum is no hop away, by a way no higher than its lowest hop. Values are for the settled form unless they say otherwise. A vacancy lies at that O site of the perfect film which is left over when all O are matched to those by the least movement, so it can move while trapped electrons stay on some of the same metals. An ionised one often settles at another site, and its main level then includes that move. Annealing, which wasn't done, would let an ionised one find lower sites and the glass close up further about it, and so raise its levels. Where no other start held two electrons, some moved metals or an O by 1 to 3 Å to make room for them, and how fast such a form arises is unknown. A hop moves an O or H by over 1.5 Å to another site, or changes what an H is bonded to. It keeps any trapped electrons at every minimum and saddle on its way, and in r²SCAN has a barrier back of at least 0.15 eV. Its barrier is r²SCAN's highest saddle over the start, with no zero-point energy or correction for images. Where it has several, those within 0.1 eV of that one were tested too, and some lower ones, as where its prefactor is large. Its rate adds the waiting time over any of them that lengthens the wait by a quarter or more in some method. An untested one may still be the slowest. A rate is along that one way, and counts no time in any minimum but the start. A hop's end may fall further. A single hop may be undone, so these aren't the activation energies of diffusion. Climbing-image nudged elastic bands (NEBs) ran towards the likeliest neighbouring minima. A saddle was sought at each hump, and any that converged was relaxed down both sides, until saddles, or NEBs with no hump, joined the two ends, or a few rounds had run. The lowest hops found are given, with each sort of end in turn. Rates are from harmonic transition-state theory with quantum modes and no thermal expansion, times Skodje and Truhlar's tunnelling factor for a parabolic barrier. A prefactor is one saddle's rate divided by exp(−barrier/kT), so it includes the zero-point energy, which the barrier leaves out. Every method's rate has r²SCAN's prefactor, in which any other mode within 15 cm⁻¹ of zero counts as 15. The modes are the whole cell's, at the lower cutoff. Structures and charges are r²SCAN's. A metal counts as bonded to O and to H within 2.65 and 2.45 Å for In and 2.6 and 2.35 Å for Sn. A bond to O is broken or made if it passes that by 0.15 Å on both sides. Coordinates are in Å from the O, the vacant site, the H or the middle of two H.", "film's_making": "The film is modelled by 6 cubic and periodic cells of 153 atoms, with no surface and no hydrogen of their own. They're fully oxidised (In at +3, Sn at +4), so no cation dopes them, and they have no carriers. A learned potential cooled each from a melt, at 30 K/ps from 1,900 to 700 K, at no pressure. Its cations began mixed at random, and cells so small can't show whether they would separate. 6 more of this film's cells were dropped for beginning to crystallise. r²SCAN relaxed the cells to zero pressure, though a cube keeps a shear stress, mostly of 1 to 2 GPa, and aged them: it put a vacancy (neutral, and +2) or a proton at each O, or a hydride beside each metal atom, relaxed, undid that and relaxed again, and kept forms that were over 0.04 eV lower with no O–O or metal–metal bond. A wider search can still find lower ones. A sputtered or ALD film isn't made so, and its structure may differ.", "known_errors": "A random sample of defects was repeated, across some tens of amorphous oxides of In or Sn with various other cations. At the same structures, 55 r²SCAN barriers differed in VASP by 0.04 eV (root mean square; 5% of their mean). Against the RPA at the same structures, 227 barriers differed by 14% of their mean in r²SCAN, 8% in HSE06, 7% in DD-PBE0 and 18% in HISS (root mean squares). On average r²SCAN's were 7% lower, and HISS's 7% higher. The following tests are of the same methods in amorphous In–Ga–Zn oxides, and not in this film. At 34 sites r²SCAN's search was repeated with twice the effort and another seed. Of their 50 lowest barriers, 37 stayed within 0.05 eV. The rest moved by a median of 24%, and three several-fold, mostly as the defect began in another form. At the full cutoff and with opposite finite differences, 12 hops' r²SCAN prefactors moved by 0.08 of a decade (root mean square; 20%), but the harmonic approximation itself wasn't tested. Converged again in cells eight times as large, in r²SCAN at the lower cutoff, 61 barriers moved by 0.10 eV (root mean square; 12% of their mean), and most where the defect rearranges the film widely. Nine more had saddles whose filled level lay over r²SCAN's conduction edge or within 0.3 eV of it, and at least four of those ionised. Even with their electrons kept at the defect, the nine fell by 25% on average (17% in HSE06 at those structures), and two by over 75%. ", "lab_check": "Nothing that this method gives for defects in this film has been checked against measurements. Against six measured amorphous oxides with Sn or Mg, HSE06's gaps were on average 31% too narrow, and HISS's and DD-PBE0's 12 and 15% off (root mean squares). What follows is of the same method in oxides of In, Ga and Zn alone. We found no measured barrier or rate that is known to be this defect's, so these values are unchecked. Models of films' anneals and transistors' drift that were built on like calculations have missed their tests against measurements.", "cell": {"atoms": "In54 Sn6 O93", "side_Å": 12.61, "film's_density_g/cm³": 6.94}, "site": "cell 4, site 77 (In4), an O that was chosen at random, apart from its cell's others", "charges": [{"charge": "+2", "start": {"vacant_O_site_in_the_perfect_film": {"its_metals_(and_how_many_O_each_has)": "In at 2.07 Å (6 O), In at 2.10 Å (6 O), In at 2.29 Å (6 O), In at 2.38 Å (6 O)", "Bader_charge_e": -1.29, "electron's_potential_energy_over_the_mean_at_O_eV": 0.18}}, "search": "13 relaxations at neighbouring places, 19 NEBs and 25 saddles", "hops": [{"hop": "the vacancy moves", "saddles_on_the_way": 1, "film's_change": {"furthest_move": "O by 2.94 Å", "move_over_0.5_Å": "4 O", "bonds_broken": "3 In–O and 1 Sn–O", "bonds_made": "7 In–O"}, "saddle": {"its_unstable_mode_moves_most": "O", "moving_O's_metals": "In at 2.07 Å (5 O), In at 2.13 Å (7 O)", "atoms_within_3.5_Å_of_the_moving_O_xyz": "O 0.00 0.00 0.00; In -0.04 -0.86 -1.89; In -1.23 0.27 1.72; O 1.36 2.15 -0.69; In -0.68 2.40 -0.96; In 2.38 1.08 0.67; O 0.96 1.47 2.32; O -1.39 2.37 1.00; O -0.84 -2.61 -1.09; O -1.15 0.74 -2.75; O -2.27 -1.72 1.51; O 2.81 -0.82 1.46; O 1.45 0.23 -3.13; O 1.12 -3.01 1.33", "imaginary_wavenumber_cm⁻¹": 102}, "end": {"metals_about_the_emptied_site": "In3"}, "end_over_the_start_eV": {"r²SCAN": -1.08, "HSE06": -1.11, "DD-PBE0": -1.11, "HISS": -1.2, "HSE06, relaxed": -1.08}, "barrier_eV": {"r²SCAN": 0.24, "HSE06": 0.27, "DD-PBE0": 0.27, "HISS": 0.3, "HSE06, relaxed": 0.3}, "barrier's_range_across_methods": {"eV": 0.07, "percent_of_their_mean": 24}, "zero-point_change_eV": -0.01, "rates": {"100 °C": {"prefactor_THz": 6.7, "log10_of_the_rate_per_second": {"r²SCAN": 9.6, "HSE06": 9.2, "DD-PBE0": 9.2, "HISS": 8.7, "HSE06, relaxed": 8.7}, "range_in_decades": 0.9}, "250 °C": {"prefactor_THz": 6.4, "log10_of_the_rate_per_second": {"r²SCAN": 10.5, "HSE06": 10.2, "DD-PBE0": 10.2, "HISS": 9.9, "HSE06, relaxed": 9.9}, "range_in_decades": 0.7}, "400 °C": {"prefactor_THz": 6.3, "log10_of_the_rate_per_second": {"r²SCAN": 11.0, "HSE06": 10.8, "DD-PBE0": 10.8, "HISS": 10.5, "HSE06, relaxed": 10.5}, "range_in_decades": 0.5}}}, {"hop": "the vacancy moves", "saddles_on_the_way": 2, "at_the_highest": "a rearrangement on the way", "film's_change": {"furthest_move": "O by 2.67 Å", "move_over_0.5_Å": "11 O", "bonds_broken": "10 In–O and 1 Sn–O", "bonds_made": "11 In–O"}, "saddle": {"its_unstable_mode_moves_most": "O", "moving_O's_metals": "In at 2.22 Å (5 O), In at 2.27 Å (6 O), In at 2.27 Å (6 O)", "atoms_within_3.5_Å_of_the_moving_O_xyz": "O 0.00 0.00 0.00; In 1.69 0.18 -1.42; In 0.59 -2.00 0.88; In -2.12 -0.66 -0.52; In 1.63 1.15 1.81; Sn -1.21 2.35 0.56; O -1.63 -1.48 1.59; O 2.10 -1.78 -0.72; O 1.28 -0.79 2.43; O -2.26 1.51 -0.94; O 0.43 0.91 -2.85; O 2.88 1.05 0.08; O -0.24 1.94 2.37; O 0.46 3.16 -0.37; O -1.92 -0.65 -2.62", "imaginary_wavenumber_cm⁻¹": 73}, "end": {"metals_about_the_emptied_site": "In3"}, "end_over_the_start_eV": {"r²SCAN": -1.43, "HSE06": -1.43, "DD-PBE0": -1.43, "HISS": -1.49, "HSE06, relaxed": -1.38}, "barrier_eV": {"r²SCAN": 0.28, "HSE06": 0.34, "DD-PBE0": 0.34, "HISS": 0.4, "HSE06, relaxed": 0.4}, "barrier's_range_across_methods": {"eV": 0.13, "percent_of_their_mean": 36}, "zero-point_change_eV": -0.01, "other_saddles_that_slow_it": [{"over_r²SCAN's_highest_eV": {"r²SCAN": 0.0, "HSE06": -0.14, "DD-PBE0": -0.13, "HISS": -0.3}, "imaginary_wavenumber_cm⁻¹": 81, "zero-point_change_eV": 0.04, "prefactor_THz": {"100 °C": 0.011, "250 °C": 0.013, "400 °C": 0.014}}], "rates": {"100 °C": {"prefactor_THz": 0.46, "log10_of_the_rate_per_second": {"r²SCAN": 6.3, "HSE06": 6.9, "DD-PBE0": 6.9, "HISS": 6.2, "HSE06, relaxed": 6.1}, "range_in_decades": 0.8}, "250 °C": {"prefactor_THz": 0.44, "log10_of_the_rate_per_second": {"r²SCAN": 7.5, "HSE06": 8.0, "DD-PBE0": 7.9, "HISS": 7.7, "HSE06, relaxed": 7.4}, "range_in_decades": 0.6}, "400 °C": {"prefactor_THz": 0.43, "log10_of_the_rate_per_second": {"r²SCAN": 8.1, "HSE06": 8.5, "DD-PBE0": 8.5, "HISS": 8.6, "HSE06, relaxed": 8.1}, "range_in_decades": 0.5}}, "notes": ["Its rates count the other saddle given too, while the barrier and the prefactor beside them are those of r²SCAN's highest alone. A height over it is from single points at both saddles, as the search left them, with spin tested only at a narrow gap. Relaxed HSE06 takes HSE06's."]}, {"hop": "the vacancy moves", "saddles_on_the_way": 4, "at_the_highest": "a rearrangement on the way", "film's_change": {"furthest_move": "O by 1.74 Å", "move_over_0.5_Å": "12 O and 1 Sn", "bonds_broken": "9 In–O and 2 Sn–O", "bonds_made": "12 In–O and 1 Sn–O"}, "saddle": {"its_unstable_mode_moves_most": "In", "moving_O's_metals": "Sn at 2.00 Å (4 O), In at 2.13 Å (4 O), In at 2.33 Å (6 O)", "atoms_within_3.5_Å_of_the_moving_O_xyz": "O 0.00 0.00 0.00; Sn 1.08 -1.08 1.29; In 1.45 0.79 -1.35; In -2.22 -0.59 -0.42; In 0.34 2.11 1.79; O 1.86 2.08 0.27; O 1.03 0.31 2.69; O -2.19 -0.87 1.70; O 1.45 -2.26 -1.50; O -1.73 -2.66 -0.27; O 0.48 0.80 -3.08; O 0.28 -2.84 1.61; O 3.04 -0.88 1.00; O -2.35 0.14 -2.36", "imaginary_wavenumber_cm⁻¹": 54}, "end": {"metals_about_the_emptied_site": "In4"}, "end_over_the_start_eV": {"r²SCAN": 0.05, "HSE06": 0.07, "DD-PBE0": 0.07, "HISS": 0.14, "HSE06, relaxed": 0.09}, "barrier_eV": {"r²SCAN": 0.43, "HSE06": 0.5, "DD-PBE0": 0.5, "HISS": 0.64, "HSE06, relaxed": 0.55}, "barrier's_range_across_methods": {"eV": 0.21, "percent_of_their_mean": 40}, "zero-point_change_eV": -0.03, "other_saddles_that_slow_it": [{"over_r²SCAN's_highest_eV": {"r²SCAN": -0.09, "HSE06": 0.08, "DD-PBE0": 0.07, "HISS": 0.26}, "imaginary_wavenumber_cm⁻¹": 30, "zero-point_change_eV": -0.09, "prefactor_THz": {"100 °C": 280.0, "250 °C": 190.0, "400 °C": 160.0}}], "rates": {"100 °C": {"prefactor_THz": 2.2, "log10_of_the_rate_per_second": {"r²SCAN": 6.5, "HSE06": 5.5, "DD-PBE0": 5.6, "HISS": 2.3, "HSE06, relaxed": 4.9}, "range_in_decades": 4.2}, "250 °C": {"prefactor_THz": 1.9, "log10_of_the_rate_per_second": {"r²SCAN": 8.1, "HSE06": 7.4, "DD-PBE0": 7.5, "HISS": 5.5, "HSE06, relaxed": 7.0}, "range_in_decades": 2.6}, "400 °C": {"prefactor_THz": 1.8, "log10_of_the_rate_per_second": {"r²SCAN": 9.0, "HSE06": 8.5, "DD-PBE0": 8.5, "HISS": 7.2, "HSE06, relaxed": 8.1}, "range_in_decades": 1.8}}, "notes": ["Its rates count the other saddle given too, while the barrier and the prefactor beside them are those of r²SCAN's highest alone. A height over it is from single points at both saddles, as the search left them, with spin tested only at a narrow gap. Relaxed HSE06 takes HSE06's."]}]}, {"charge": "0", "start": {"vacant_O_site_in_the_perfect_film": {"its_metals_(and_how_many_O_each_has)": "In at 2.07 Å (6 O), In at 2.10 Å (6 O), In at 2.29 Å (6 O), In at 2.38 Å (6 O)", "Bader_charge_e": -1.29, "electron's_potential_energy_over_the_mean_at_O_eV": 0.18}, "trapped_electrons": {"of_the_highest_filled_level": "In with 4 O has 19% (and gains 0.65 e), In with 3 O has 16% (and gains 0.50 e)", "closest_of_those_metals": "In–In at 2.85 Å, against 3.61 in the perfect film"}}, "search": "14 relaxations at neighbouring places, 11 NEBs and 14 saddles", "ionising": "It can give electrons to the conduction band. In r²SCAN the lowest such way found has its top 0.33 eV over the start. That is only an upper bound, and has no rate, since the band lies well over its true edge at this k-point. That way is lower than any hop that was found at this charge, so in r²SCAN it would probably ionise first.", "hops": [{"hop": "the vacancy moves", "saddles_on_the_way": 2, "film's_change": {"furthest_move": "O by 3.52 Å", "move_over_0.5_Å": "4 O and 1 In", "bonds_broken": "6 In–O and 1 Sn–O", "bonds_made": "5 In–O"}, "saddle": {"its_unstable_mode_moves_most": "O", "moving_O's_metals": "In at 2.07 Å (5 O), In at 2.37 Å (6 O), In at 2.40 Å (5 O), Sn at 2.57 Å (5 O)", "atoms_within_3.5_Å_of_the_moving_O_xyz": "O 0.00 0.00 0.00; In 2.04 0.05 -0.34; In -2.07 -1.05 0.45; In -0.98 1.32 -1.75; Sn 0.73 -1.33 2.08; O -2.35 -0.21 -1.45; O 2.13 1.60 1.27; O -1.81 2.61 -0.39; O -1.42 -1.25 2.63; O 2.18 -1.07 -2.20; O 2.98 -1.08 1.29; O -1.44 -3.08 0.55; In 0.75 1.69 2.92; O -3.14 0.57 1.40", "imaginary_wavenumber_cm⁻¹": 291}, "end": {"trapped_electrons": {"of_the_highest_filled_level": "Sn with 3 O has 25% (and gains 1.00 e)"}, "metals_about_the_emptied_site": "In3Sn"}, "end_over_the_start_eV": {"r²SCAN": 0.7, "HSE06": 0.54, "DD-PBE0": 0.55, "HISS": 0.26}, "barrier_eV": {"r²SCAN": 2.07, "HSE06": 2.17, "DD-PBE0": 2.22, "HISS": 2.59, "HSE06, relaxed": 2.18}, "barrier's_range_across_methods": {"eV": 0.52, "percent_of_their_mean": 23}, "zero-point_change_eV": -0.03, "rates": {"100 °C": {"prefactor_THz": 23.0, "log10_of_the_rate_per_second": {"DD-PBE0": -16.6}}, "250 °C": {"prefactor_THz": 22.0, "log10_of_the_rate_per_second": {"DD-PBE0": -8.0}}, "400 °C": {"prefactor_THz": 21.0, "log10_of_the_rate_per_second": {"DD-PBE0": -3.3}}}, "notes": ["At the saddle, in r²SCAN, HSE06, HISS and relaxed HSE06, the highest filled level lies over the conduction edge or within 0.3 eV of it, so in a larger cell the band may take its electrons.", "At the end, relaxing in HSE06 led to another structure, with a move of 0.8 Å, so that has no value."]}], "notes": ["The search went on past any minimum in which its electrons stayed on the same two metals, or in the same lone pair of a Sn, Sb or Ge, and counted that as its own site."]}], "note_on_the_runs": "A run of rough relaxations has up to four, with the time of all and the steps of the longest.", "run_times": ["rough r²SCAN relaxations of a search, in our DFT code, 8 runs (152 atoms): 202 to 766 s each on 4 vCPUs (AMD EPYC, Intel Xeon).", "rough r²SCAN bands, with their saddles and descents, in our DFT code, 30 runs (152 atoms): 167 to 4,150 s each on 4 vCPUs (AMD EPYC, Intel Xeon).", "r²SCAN saddle search and single point, in our DFT code, 5 runs (152 atoms): 190 to 598 s each on 8 vCPUs (AMD EPYC, Intel Xeon).", "single points in HSE06, DD-PBE0, HISS, with the search for lower states, in our DFT code, 8 runs (152 atoms): 36 to 94 s each on one H100.", "HSE06 saddle search and single point, in our DFT code, 4 runs (152 atoms): 32 to 40 s each on one H100.", "r²SCAN relaxation and single point, in our DFT code, 4 runs (152 atoms): 142 to 359 s each on 8 vCPUs (AMD EPYC, Intel Xeon).", "HSE06 relaxation and single point, in our DFT code, 4 runs (152 atoms): 21 to 26 s each on one H100.", "the whole cell's rough r²SCAN force constants, by finite differences, in our DFT code, 8 runs (152 atoms): 153 to 275 s each on one H100.", "single points in r²SCAN, HSE06, DD-PBE0, HISS, with the search for lower states, in our DFT code, 4 runs (152 atoms): 36 to 64 s each on one H100."]}